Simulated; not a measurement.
{"material": "C2/m TaAs₂(10-1) on I4₁/a BaAu₂O₄(112)", "family": "metals on semiconductors and insulators", "design": {"substrate": "BaAu2O4", "film": "TaAs2", "fit": 1}, "method": "One abrupt interface between two stoichiometric slabs in vacuum, at 0 K, with the film strained to the substrate. Indices are on the axes of each space group's standard setting. Each crystal was relaxed beforehand in r²SCAN+rVV10 in VASP. The learned potential PET-MAD ranked its faces and endings, and with D3 chose the arrangement, and but for magnetic metals and some other magnets set the film's thinning and inner displacements and each slab's far face, which DFT holds as they are. r²SCAN+rVV10 in our DFT code (PAW, 480 eV, dipole correction) relaxed up to 6 Å on each side of the interface, and the same atoms of each slab alone, for up to three pairs of endings. The values are those of the pair with the highest work of separation less the cost of its two cuts, which is the potential's less what the bare slabs gain in DFT. Band edges are those of the unstrained bulk crystals in HSE06, plus any spin–orbit shift from r²SCAN in VASP, lined up by the atoms' potentials in each slab's middle, and followed to the interface along any field there.", "check_against_measurements": {"summary": "The barriers were compared with published measurements on 249 pairs, whatever face was measured and with a pair's two barriers related by its measured gap, and were 0.45 eV off for electrons and 0.53 for holes (root mean square), with the largest misses on wide gaps. Their differences between two substrates under one metal beat predicting none, though for electrons only narrowly without the gaps of over 5 eV, but those between two metals on one substrate didn't: they were 0.44 eV off against 0.38, though 70% of those measured at 0.2 eV or more had the right sign. The works were compared with those of 62 pairs, mostly from liquid drops on ceramics or glass and then raised by 28% (the median by which the solid metals' calculated surface energies exceed their liquids' measured surface tensions), and were 0.76 J/m² too high on average, most of all on nitrides, SiC and diamond, and their differences were worse than predicting none (1.04 against 0.54 J/m²). The dipole is unchecked. Where two metals' barriers were calculated to differ by 0.65 eV or more, the measured difference was typically a third of that, so a ranking of metals is the calculation's, and may not hold in real contacts. The 25 electron barriers that were calculated at 0.6 eV or less, with 1.5 eV or more for holes, were 0.5 eV too low on average. About a fifth of the library was added after this comparison: most of its magnets, ordered alloys and semimetals, every crystal of over 24 atoms, and those with Pr, Nd or a noble gas. Eleven electron barriers with those metals, seven of them Cr's, were then 0.77 eV off, or 0.43 without Cr on BN, which was 2.2 eV too low. Three more were stopped unfinished.", "properties": {"electron barrier": {"bar": "missed, with an error in a change of substrate of 0.63 eV, against a bar of 0.40 and 1.31 for predicting no change", "least_change_taken_as_resolved": "0.65 eV"}, "hole barrier": {"bar": "missed, with an error in a change of substrate of 0.80 eV, against a bar of 0.40 and 1.71 for predicting no change", "least_change_taken_as_resolved": "0.8 eV"}}, "failed": {"a barrier's change between two metals on one substrate": "an error of 0.44 eV, against a bar of 0.40 and 0.38 for predicting no change", "work of separation": "an error in a change of 1.04 J/m², against a bar of 0.45 and 0.54 for predicting no change"}}, "known_limit": "Against measurements of liquid metals on crystals with a gap, this method's works of separation did worse than predicting no change. They are those of ideal, clean faces, and can be many times the measured ones, above all on diamond, SiC and nitrides. Our DFT code often warns that a k-mesh, which is shifted off Γ, lacks the crystal's symmetry. For 107 bulk crystals with that warning, the HSE06 gaps were within 0.1 eV of VASP's. Its effect on the slabs is untested.", "warnings": ["Nothing tests how far the two crystals would react in time, or whether this interface could be grown. Other faces, endings or oxygen contents can give very different values."], "caution": "Some of these results are doubtful; see the notes after them.", "substrate": {"formula": "BaAu2O4", "space_group": "I4_1/a", "lattice_lengths_A": [6.426, 6.426, 10.284], "face": "(112)", "cells_in_the_ending": 1, "outer_planes_before_relaxing": "AuO, O at 0.6 Å, O at 1.0 Å, Ba₂Au₂O₂ at 1.7 Å (the cut goes through a plane of Au₂O₂, and leaves it partly filled, with AuO)", "on_the_relaxed_bare_face": "each element's outermost atom lies at a depth of 0.0 Å for O, 0.6 Å for Au and 1.7 Å for Ba", "hse06_gap_eV": 3.01, "r2scan_rvv10_gap_without_spin_orbit_coupling_eV": 1.83, "spin_orbit_coupling_included": true, "bare_ionisation_energy_eV": 7.0, "bare_electron_affinity_eV": 3.99}, "film": {"formula": "TaAs2", "space_group": "C2/m", "lattice_lengths_A": [9.348, 3.406, 7.78], "face": "(10-1)", "cells_in_the_ending": 1, "outer_planes_before_relaxing": "As, As at 0.6 Å, Ta at 1.2 Å, Ta at 1.7 Å", "on_the_relaxed_bare_face": "each element's outermost atom lies at a depth of 0.0 Å for As and 1.2 Å for Ta", "note": "The lattice lengths are the unstrained crystal's, and the bare levels the strained film's.", "bare_work_function_eV": 5.08}, "fit": "2 cells of TaAs₂(10-1) on 1 of BaAu₂O₄(112), with [010] along [11-1], in 62.4 Å² and 132 atoms; the film is strained by +4.5% and +0.7% in the plane and −1.2% along its normal", "values": {"electron_barrier_eV": 1.57, "hole_barrier_eV": 1.43, "work_of_separation_J_per_m2": 2.42, "shortest_distance_across_A": 1.79, "interface_dipole_eV": -0.49}, "standard_errors": {}, "definitions": {"electron_barrier_eV": "The substrate's conduction edge less the Fermi level.", "hole_barrier_eV": "The Fermi level less the substrate's valence edge.", "work_of_separation_J_per_m2": "The energy to part the interface into two relaxed slabs, with the film still strained.", "shortest_distance_across_A": "The shortest distance between an atom of the substrate and one of the film.", "interface_dipole_eV": "How far joining raises the film's levels against the substrate's, from where a common vacuum level puts them."}, "search": ["the learned potential PET-MAD, with D3's dispersion, relaxed 32 placings, and has a work of separation of 2.69 J/m² for this one", "BaAu₂O₄ ends, before relaxing and in one cell of its face, in AuO, O at 0.6 Å, O at 1.0 Å, Ba₂Au₂O₂ at 1.7 Å (the cut goes through a plane of Au₂O₂, and leaves it partly filled, with AuO)", "TaAs₂ ends, before relaxing and in one cell of its face, in As, As at 0.6 Å, Ta at 1.2 Å, Ta at 1.7 Å"], "other_endings": [], "bonding": "shortest distance across 1.79 Å (Ta–O, the film's atom first); contacts within 1.17 times their covalent radii and 0.7 Å of both atoms' shortest: Ta–O 3.2 per nm² at 1.79–1.94 Å, As–O 1.6 per nm² at 1.87 Å, As–Au 3.2 per nm² at 2.45–2.49 Å, Ta–Au 1.6 per nm² at 2.72 Å, As–Ba 3.2 per nm² at 3.29–3.63 Å", "structure": {"cell_A": [[6.862, 0.0, 0.0], [0.0, 9.087, 0.0], [0.0, 0.0, 48.0]], "symbols": "Au O O O O Ba Ba Au Au O O O O Au Au O O O O Ba Ba Au Au O O O O Au Au O O O O Ba Ba Au Au O O O O Au Au O O O O Ba Ba Au Au O O O O Au Au O O O O Ba Ba Au Au O O O O Au Au O O O O Ba Ba Au Au O O O O Au As As Ta Ta As As As As Ta Ta As As As As Ta Ta As As As As Ta Ta As As As As Ta Ta As As As As Ta Ta As As As As Ta Ta As As As As Ta Ta As As", "substrate_atoms": 84, "positions_from_the_learned_potential_A": [[1.65, 5.75, 7.3], [6.17, 2.38, 7.52], [0.05, 6.76, 6.72], [1.97, 8.83, 7.46], [5.02, 2.08, 8.24], [1.94, 2.26, 8.24], [5.51, 4.83, 8.27], [0.18, 8.19, 8.12], [3.59, 8.09, 8.34], [2.95, 4.79, 8.51], [5.4, 7.43, 8.98], [0.33, 0.56, 9.51], [0.76, 3.97, 10.02], [5.38, 1.22, 10.05], [1.96, 5.58, 10.13], [3.03, 7.26, 10.19], [3.5, 1.8, 10.53], [5.12, 4.17, 11.02], [0.97, 6.39, 11.66], [5.16, 6.83, 11.75], [1.71, 0.01, 11.74], [3.4, 3.42, 11.73], [6.82, 3.4, 11.75], [5.81, 0.39, 11.85], [1.69, 2.66, 12.49], [3.3, 5.09, 12.86], [3.81, 8.54, 13.43], [1.48, 5.68, 13.46], [4.91, 1.14, 13.46], [6.01, 2.82, 13.49], [6.52, 6.27, 14.07], [1.26, 8.7, 14.44], [3.98, 1.89, 15.07], [1.27, 2.27, 15.16], [4.7, 4.54, 15.16], [6.41, 7.95, 15.16], [2.98, 7.95, 15.16], [1.99, 4.93, 15.26], [4.7, 7.2, 15.89], [6.31, 0.55, 16.26], [6.82, 4.0, 16.84], [4.49, 1.14, 16.87], [1.06, 5.68, 16.87], [2.16, 7.36, 16.9], [2.67, 1.73, 17.47], [4.27, 4.16, 17.84], [0.12, 6.43, 18.48], [4.28, 6.82, 18.57], [0.84, -0.0, 18.57], [2.56, 3.41, 18.57], [5.99, 3.41, 18.57], [5.0, 0.39, 18.66], [0.85, 2.66, 19.3], [2.45, 5.09, 19.67], [2.96, 8.54, 20.24], [0.63, 5.68, 20.27], [4.06, 1.14, 20.27], [5.16, 2.82, 20.3], [5.68, 6.27, 20.88], [0.42, 8.7, 21.25], [3.15, 1.89, 21.91], [0.42, 2.28, 21.98], [3.86, 4.53, 21.92], [5.57, 7.95, 21.97], [2.13, 7.95, 21.97], [1.16, 4.92, 22.06], [3.84, 7.19, 22.66], [5.46, 0.54, 23.09], [5.97, 3.98, 23.65], [3.64, 1.1, 23.7], [0.16, 5.68, 23.66], [1.3, 7.35, 23.7], [1.79, 1.71, 24.33], [3.34, 4.1, 24.6], [6.0, 6.43, 25.18], [3.46, 6.7, 25.26], [0.0, 8.9, 25.42], [1.7, 3.39, 25.42], [5.04, 3.56, 25.49], [4.11, 0.08, 25.37], [6.8, 2.75, 26.23], [1.73, 4.99, 26.76], [1.61, 0.59, 27.69], [4.18, 0.82, 27.3], [1.82, 3.65, 41.28], [1.82, 9.07, 40.79], [0.1, 1.85, 40.15], [0.1, 4.91, 39.64], [1.82, 7.02, 39.36], [1.82, 3.19, 38.47], [0.1, 0.55, 37.84], [0.1, 5.81, 37.18], [1.82, 7.84, 36.72], [5.25, 1.83, 36.14], [0.1, 3.86, 35.62], [0.1, 0.02, 34.99], [1.82, 6.57, 34.27], [1.82, 2.72, 33.62], [0.1, 4.76, 33.11], [0.1, 7.84, 32.57], [1.81, 0.76, 32.03], [1.83, 6.05, 31.39], [0.11, 3.53, 30.73], [0.02, 8.66, 30.0], [1.81, 1.43, 29.28], [5.31, 4.88, 29.09], [0.05, 6.81, 28.34], [0.05, 3.01, 28.09], [5.25, 3.65, 41.28], [5.25, 9.07, 40.79], [3.53, 1.85, 40.15], [3.53, 4.91, 39.64], [5.25, 7.02, 39.36], [5.25, 3.19, 38.47], [3.53, 0.55, 37.84], [3.53, 5.81, 37.18], [5.25, 7.84, 36.72], [1.82, 1.83, 36.14], [3.53, 3.86, 35.62], [3.53, 0.02, 34.99], [5.25, 6.57, 34.27], [5.25, 2.72, 33.62], [3.53, 4.76, 33.11], [3.53, 7.84, 32.59], [5.25, 0.79, 32.1], [5.24, 6.05, 31.44], [3.51, 3.5, 30.63], [3.59, 8.67, 30.07], [5.22, 1.73, 29.64], [1.87, 4.83, 28.68], [3.66, 6.81, 28.51], [3.87, 3.24, 27.68]], "relaxed_positions_A": [[1.65, 5.75, 7.3], [6.17, 2.38, 7.52], [0.05, 6.76, 6.72], [1.97, 8.83, 7.46], [5.02, 2.08, 8.24], [1.94, 2.26, 8.24], [5.51, 4.83, 8.27], [0.18, 8.19, 8.12], [3.59, 8.09, 8.34], [2.95, 4.79, 8.51], [5.4, 7.43, 8.98], [0.33, 0.56, 9.51], [0.76, 3.97, 10.02], [5.38, 1.22, 10.05], [1.96, 5.58, 10.13], [3.03, 7.26, 10.19], [3.5, 1.8, 10.53], [5.12, 4.17, 11.02], [0.97, 6.39, 11.66], [5.16, 6.83, 11.75], [1.71, 0.01, 11.74], [3.4, 3.42, 11.73], [6.82, 3.4, 11.75], [5.81, 0.39, 11.85], [1.69, 2.66, 12.49], [3.3, 5.09, 12.86], [3.81, 8.54, 13.43], [1.48, 5.68, 13.46], [4.91, 1.14, 13.46], [6.01, 2.82, 13.49], [6.52, 6.27, 14.07], [1.26, 8.7, 14.44], [3.98, 1.89, 15.07], [1.27, 2.27, 15.16], [4.7, 4.54, 15.16], [6.41, 7.95, 15.16], [2.98, 7.95, 15.16], [1.99, 4.93, 15.26], [4.7, 7.2, 15.89], [6.31, 0.55, 16.26], [6.82, 4.0, 16.84], [4.49, 1.14, 16.87], [1.06, 5.68, 16.87], [2.16, 7.36, 16.9], [2.67, 1.73, 17.47], [4.27, 4.16, 17.84], [0.12, 6.43, 18.48], [4.28, 6.82, 18.57], [0.84, 0.0, 18.57], [2.56, 3.41, 18.57], [5.99, 3.41, 18.57], [5.0, 0.39, 18.66], [0.85, 2.66, 19.3], [2.45, 5.09, 19.67], [2.96, 8.54, 20.24], [0.63, 5.68, 20.27], [4.06, 1.14, 20.27], [5.16, 2.82, 20.3], [5.68, 6.27, 20.88], [0.42, 8.7, 21.25], [3.16, 1.89, 21.91], [0.43, 2.28, 21.97], [3.87, 4.53, 21.91], [5.57, 7.95, 21.96], [2.13, 7.95, 21.96], [1.17, 4.92, 22.05], [3.84, 7.19, 22.65], [5.46, 0.53, 23.08], [5.99, 3.96, 23.63], [3.65, 1.09, 23.7], [0.15, 5.67, 23.64], [1.28, 7.36, 23.68], [1.81, 1.72, 24.33], [3.36, 4.11, 24.57], [5.96, 6.42, 25.13], [3.43, 6.73, 25.22], [-0.02, 8.92, 25.39], [1.74, 3.39, 25.43], [5.06, 3.56, 25.45], [4.12, 0.11, 25.39], [6.8, 2.75, 26.23], [1.79, 4.97, 26.77], [1.62, 0.64, 27.68], [4.14, 0.87, 27.33], [1.81, 3.61, 41.33], [1.81, 9.03, 40.84], [0.1, 1.81, 40.2], [0.09, 4.87, 39.69], [1.81, 6.98, 39.41], [1.81, 3.15, 38.51], [0.1, 0.51, 37.89], [0.1, 5.77, 37.23], [1.81, 7.8, 36.77], [5.24, 1.79, 36.19], [0.09, 3.83, 35.67], [0.09, -0.02, 35.04], [1.81, 6.53, 34.32], [1.81, 2.68, 33.67], [0.1, 4.72, 33.16], [0.1, 7.79, 32.61], [1.8, 0.73, 32.09], [1.82, 6.01, 31.43], [0.13, 3.48, 30.75], [0.08, 8.61, 30.03], [1.79, 1.41, 29.29], [5.34, 4.86, 29.11], [0.1, 6.8, 28.33], [0.04, 3.01, 28.08], [5.24, 3.61, 41.33], [5.24, 9.03, 40.84], [3.53, 1.81, 40.2], [3.52, 4.87, 39.69], [5.24, 6.98, 39.41], [5.24, 3.15, 38.51], [3.53, 0.51, 37.89], [3.53, 5.77, 37.23], [5.24, 7.8, 36.77], [1.81, 1.79, 36.19], [3.52, 3.83, 35.67], [3.53, -0.02, 35.04], [5.24, 6.53, 34.32], [5.24, 2.68, 33.67], [3.53, 4.72, 33.16], [3.52, 7.79, 32.63], [5.24, 0.75, 32.14], [5.23, 5.98, 31.49], [3.5, 3.49, 30.61], [3.57, 8.63, 30.12], [5.28, 1.7, 29.66], [1.86, 4.8, 28.7], [3.73, 6.84, 28.5], [3.92, 3.29, 27.64]], "largest_force_eV_per_A": 0.063}, "notes_on_the_results": {"warnings": ["The slab of BaAu₂O₄ carries a field, by which its levels are put 0.14 eV lower at the interface than in its middle. The values are less sure for that.", "Alone, the slab of BaAu₂O₄ has states deep in its gap, as a face that isn't fully reconstructed does. Its bare levels, the dipole and the work may therefore be far from a real surface's, and so may the line-up where the crystals hardly bond.", "TaAs₂ has few states at its Fermi level, which its faces, strain or doping can therefore move, and it's calculated without spin–orbit coupling.", "The joined cell has rearranged, moving an atom of O in BaAu₂O₄ by 1.4 Å, and another search could end elsewhere.", "Alone, the slab of BaAu₂O₄ has rearranged, moving an atom of O by 3.3 Å. Its bare levels are that slab's, and the work is measured against it."]}, "run_times": ["structure search with the learned potential PET-MAD and D3 (132 atoms): 232 s on 16 vCPUs (Intel Xeon).", "r²SCAN+rVV10 potentials and edges of a bulk crystal in our DFT code (14 atoms): 7 s on 16 vCPUs (AMD EPYC).", "HSE06 band edges of a bulk crystal in our DFT code (14 atoms): 18 s on 16 vCPUs (Intel Xeon).", "r²SCAN+rVV10 relaxation of a slab in our DFT code, 3 runs (48 to 132 atoms): 67 to 286 s each on 16 vCPUs (AMD EPYC).", "r²SCAN+rVV10 single point of a slab in our DFT code, 2 runs (84 to 132 atoms): 192 to 794 s each on 60 vCPUs (Intel Xeon).", "r²SCAN+rVV10 single point of a slab in our DFT code (48 atoms): 136 s on 16 vCPUs (AMD EPYC)."]}